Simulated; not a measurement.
{"property": "ideal shear strength", "host": "TiO2", "host_structure": "anatase", "load": "shear on (0 1 1) along [1 0 0]", "series": ["Ideal strengths of anatase TiO2", "The ideal strength of anatase crystals in shear on (0 1 1) along [1 0 0]"], "definition": "The crystal's (0 1 1) planes, whose normal is z, are sheared evenly towards [1 0 0], which is x, with its atoms and the other five stresses relaxed. The ideal strength is the first peak of the true stress against the engineering strain, along a path that keeps the cell's periodicity and the symmetry that the load leaves. It is an upper bound for a crystal with no defects, and real ones usually fail far below it.", "method": "r²SCAN, PBEsol and RPBE each relaxed the crystal and followed its own path, in VASP 6.6.1 (a patched build), in a cell of 6 atoms with 256 k-points and Gaussian smearing of 0.07 eV. All values are from plane waves to 600 eV and the PAW datasets Ti_sv_GW and O_GW_new. Stresses were corrected for the basis's Pulay stress. An optimiser of ours relaxed whatever the load's symmetry leaves free, until what was left should change the stress by about 1% or 0.02 GPa, though a point, even the peak, can be some 6% high where the crystal is about to give way. The highest point was then nudged, within that symmetry, and relaxed again more tightly. A fall of under 2% or 0.03 GPa isn't counted as a peak. The peak is the highest calculated point, so its strain can be off by half a step, and its stress can be about 2% low. HSE06 is a single point at r²SCAN's peak, on 64 k-points. Its stress is the slope of its energy along that path, with r²SCAN's change to the finer mesh added, so it only estimates its own peak. The runs had no spin. r²SCAN's path was tested near its highest stress, and further back if it was unstable there. The test took the phonons by finite displacements (Phonopy), at the 6 wavevectors of a supercell of 36 atoms with 16 k-points, and long waves in every direction from the elastic constants under that stress. It misses instabilities at other wavevectors, and any that has healed by that strain. Wavevectors are in the conventional cell's reciprocal vectors. Gaps are those on the k-mesh. There is no spin–orbit coupling, zero-point motion or temperature.", "known_errors": "On the cases calculated so far, the main method missed its check against published measurements, most of them taken from abstracts or at second hand: a crystal's lowest limit in shear differed from the stress at an indenter's first pop-in by 38% (1.9 GPa) at the median of 22 crystals, and was the higher in 12, and the order was right in 83% of the pairs whose measurements differ by over 30%. In a sample of cases, a finer k-mesh with less smearing moved most peaks by under 1%, but several metals' by up to 7%. Where a curve pauses, the mesh can also decide whether that pause counts as the first peak, and so change the value severalfold. Single points in a second code, our DFT code, on the same structures gave most peak stresses within 2%, and all over 1 GPa within 6%. Where PBEsol's peak was estimated in the same way as HSE06's, as a test, it missed that functional's own by 1% at the median, but by over 10% in a few cases.", "peak_stress_GPa": {"r2SCAN": 8.9, "PBEsol": 7.3, "RPBE": 9.33, "HSE06": 9.57}, "agreement": "The methods span 2.27 GPa, or 26% of their mean size.", "strain_at_the_peak_percent": {"r2SCAN": 14.9, "PBEsol": 13.1, "RPBE": 17.1}, "how_the_path_ends": {"r2SCAN and PBEsol": "The stress passes through a smooth peak.", "RPBE": "The stress falls steeply or the crystal gives way between the peak and a strain of 17.5%."}, "earlier_instability": "In r²SCAN no tested phonon or long wave is clearly unstable at a strain of 14.0%, where the stress is 97% of its highest.", "peak_stress_over_modulus_under_this_load_r2SCAN": 0.142, "unstrained_crystal": {"space_group": "I4_1/amd (141)", "conventional_cell_to_which_the_indices_refer": {"r2SCAN": {"a_ang": 3.777, "c_ang": 9.583}, "PBEsol": {"a_ang": 3.77, "c_ang": 9.553}, "RPBE": {"a_ang": 3.823, "c_ang": 9.799}}, "modulus_under_this_load_from_the_elastic_constants_r2SCAN_GPa": 63, "the_same_from_a_parabola_through_the_path's_first_three_points_r2SCAN_GPa": 64, "structure_r2SCAN": {"cell_ang": [[-1.889, -3.765, 3.514], [1.889, -5.15, 0.0], [1.889, 5.15, 0.0]], "atoms_ang": ["Ti 0.000 0.000 0.000", "Ti 0.000 -1.536 2.636", "O 0.000 -1.847 0.728", "O 0.000 -3.384 3.364", "O 0.000 0.311 1.907", "O 0.000 -7.068 2.786"]}}, "path_r2SCAN": {"columns": ["strain_percent", "stress_GPa", "energy_meV_per_atom", "volume_change_percent", "strain_along_z_percent", "the_Ti–O_bond_that_stretches_most_ang", "gap_eV"], "rows": ["0.0 | 0.0 | 0.0 | 0.0 | 0.0 | 1.986 | 2.56", "1.4 | 0.89 | 0.4 | 0.0 | 0.0 | 1.986 | 2.55", "3.5 | 2.2 | 2.7 | 0.0 | 0.0 | 1.986 | 2.53", "7.0 | 4.4 | 11.0 | -0.1 | -0.2 | 1.986 | 2.5", "10.5 | 6.62 | 24.7 | -0.1 | -0.3 | 1.988 | 2.47", "12.2 | 7.64 | 33.6 | -0.2 | -0.5 | 1.99 | 2.49", "14.0 | 8.62 | 43.9 | -0.3 | -0.7 | 1.993 | 2.5", "14.9 | 8.9 | 49.5 | -0.5 | -0.8 | 1.997 | 2.55", "15.3 | 8.73 | 52.3 | -0.7 | -1.0 | 2.003 | 2.66", "15.8 | 4.66 | 53.6 | -5.9 | -2.3 | 2.012 | 3.0", "17.5 | 5.7 | 60.3 | -6.3 | -2.7 | 2.006 | 2.96"]}, "tests_of_stability_r2SCAN": {"columns": ["strain_percent", "lowest_phonon", "stiffness_of_the_softest_long_wave_GPa"], "rows": ["14.0 | 2.71 THz at Γ | 20.9"]}, "path_PBEsol_strain_percent_and_stress_GPa": "0.0 0.0; 1.4 0.83; 3.5 2.04; 7.0 4.08; 10.5 6.09; 12.2 6.96; 13.1 7.3; 14.0 7.24; 17.5 5.22", "path_RPBE_strain_percent_and_stress_GPa": "0.0 0.0; 1.4 0.81; 3.5 2.02; 7.0 4.03; 10.5 6.03; 14.0 7.88; 15.8 8.72; 16.6 9.15; 17.1 9.33; 17.5 8.03", "at_the_highest_stress_r2SCAN": {"space_group": "P-1 (2)", "stresses_xx_yy_zz_yz_xz_xy_GPa_tension_positive": [-0.03, 0.03, 0.0, 0.01, 8.9, 0.02], "bonds_in_the_cell_with_their_lengths_unstrained_and_here_ang": ["6 Ti–O: 1.93 to 1.94", "2 Ti–O: 1.99 to 2.00", "2 Ti–O: 1.93 to 1.93", "2 Ti–O: 1.99 to 1.98"], "structure": {"cell_ang": [[-1.292, -3.866, 3.484], [1.965, -5.199, 0.0], [1.792, 5.199, 0.0]], "atoms_ang": ["Ti -0.084 0.005 0.029", "Ti 0.502 -1.605 2.584", "O 0.297 -1.847 0.674", "O 0.507 -3.408 3.400", "O 0.121 0.247 1.939", "O 0.584 -7.256 2.697"]}}, "gaps_there_on_HSE06's_mesh_eV": {"HSE06": 3.67, "r2SCAN": 2.55}, "run_times": ["r²SCAN relaxation of the crystal, in VASP (6 atoms): 367 s on 16 vCPUs (AMD EPYC).", "r²SCAN relaxations along the path, in VASP, 4 runs (6 atoms): 1,170 to 1,500 s each on 16 vCPUs (AMD EPYC, Intel Xeon).", "HSE06 single point at the peak, in VASP (6 atoms): 1,334 s on 32 vCPUs (Intel Xeon).", "r²SCAN single point at the peak, in VASP (6 atoms): 53 s on 16 vCPUs (AMD EPYC).", "r²SCAN phonons and stiffness of the unstrained crystal, in VASP (24 atoms): 643 s on 32 vCPUs (AMD EPYC).", "r²SCAN phonons and stiffness of the strained crystal, in VASP (36 atoms): 5,334 s on 32 vCPUs (AMD EPYC).", "PBEsol relaxation of the crystal, in VASP (6 atoms): 35 s on 16 vCPUs (Intel Xeon).", "PBEsol relaxations along the path, in VASP (6 atoms): 1,322 s on 16 vCPUs (AMD EPYC).", "RPBE relaxation of the crystal, in VASP (6 atoms): 101 s on 16 vCPUs (AMD EPYC).", "RPBE relaxations along the path, in VASP, 3 runs (6 atoms): 1,005 to 1,632 s each on 16 vCPUs (AMD EPYC)."]}